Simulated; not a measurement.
{"property": "ideal tensile strength", "host": "LiF", "host_structure": "rock-salt", "load": "tension along [1 1 0]", "series": ["Ideal strengths of rock-salt LiF", "The ideal strength of rock-salt crystals in tension along [1 1 0]"], "definition": "The crystal is stretched along [1 1 0], which is z, with its atoms and the other five stresses relaxed. The x axis is along [0 0 1]. The ideal strength is the first peak of the true stress against the engineering strain, along a path that keeps the cell's periodicity and the symmetry that the load leaves. It is an upper bound for a crystal with no defects, and real ones usually fail far below it.", "method": "r²SCAN, PBEsol and RPBE each relaxed the crystal and followed its own path, in VASP 6.6.1 (a patched build), in a cell of 2 atoms with 1,000 k-points and Gaussian smearing of 0.07 eV. All values are from plane waves to 600 eV and the PAW datasets Li_sv_GW and F_GW_new. Stresses were corrected for the basis's Pulay stress. An optimiser of ours relaxed whatever the load's symmetry leaves free, until what was left should change the stress by about 1% or 0.02 GPa, though a point, even the peak, can be some 6% high where the crystal is about to give way. The highest point was then nudged, within that symmetry, and relaxed again more tightly. A fall of under 2% or 0.03 GPa isn't counted as a peak. The peak is the highest calculated point, so its strain can be off by half a step, and its stress can be about 2% low. HSE06 is a single point at r²SCAN's peak, on 343 k-points. Its stress is the slope of its energy along that path, with r²SCAN's change to the finer mesh added, so it only estimates its own peak. The runs had no spin. r²SCAN's path was tested near its highest stress, and further back if it was unstable there. The test took the phonons by finite displacements (Phonopy), at the 16 wavevectors of a supercell of 32 atoms with 27 k-points, and long waves in every direction from the elastic constants under that stress. It misses instabilities at other wavevectors, and any that has healed by that strain. Wavevectors are in the conventional cell's reciprocal vectors. A long wave's stiffness isn't given where a phonon at Γ is imaginary. Gaps are those on the k-mesh. There is no spin–orbit coupling, zero-point motion or temperature.", "known_errors": "On the cases calculated so far, the main method missed its check against published measurements, most of them taken from abstracts or at second hand: the limit in tension should be at least the strength of the best whiskers, nanowires and sheets, and was 2.4 times that at the median of 31 axes. But it was over 10% below in 5, mostly fcc metals along [1 1 0], whose measurements are themselves doubtful. Over all, the order was right in 84% of the pairs whose measurements differ by over 30%. In a sample of cases, a finer k-mesh with less smearing moved most peaks by under 1%, but several metals' by up to 7%. Where a curve pauses, the mesh can also decide whether that pause counts as the first peak, and so change the value severalfold. Single points in a second code, our DFT code, on the same structures gave most peak stresses within 2%, and all over 1 GPa within 6%. Where PBEsol's peak was estimated in the same way as HSE06's, as a test, it missed that functional's own by 1% at the median, but by over 10% in a few cases.", "peak_stress_GPa": {"r2SCAN": 14.8, "PBEsol": 13.0, "RPBE": 8.46, "HSE06": 12.7}, "agreement": "The methods span 6.34 GPa, or 52% of their mean size.", "strain_at_the_peak_percent": {"r2SCAN": 25.0, "PBEsol": 27.5, "RPBE": 22.5}, "how_the_path_ends": {"r2SCAN, PBEsol and RPBE": "The stress passes through a smooth peak."}, "earlier_instability": "In r²SCAN the path becomes unstable at about 12.6% strain and 11.8 GPa, which is 80% of its highest stress, by a soft phonon at Γ. Beyond that the crystal would leave this path. It may fail there, or turn into a less symmetric form that carries more, which wasn't followed.", "peak_stress_over_modulus_under_this_load_r2SCAN": 0.099, "unstrained_crystal": {"space_group": "Fm-3m (225)", "conventional_cell_to_which_the_indices_refer": {"r2SCAN": {"a_ang": 3.989}, "PBEsol": {"a_ang": 4.008}, "RPBE": {"a_ang": 4.152}}, "modulus_under_this_load_from_the_elastic_constants_r2SCAN_GPa": 150, "the_same_from_a_parabola_through_the_path's_first_three_points_r2SCAN_GPa": 153, "structure_r2SCAN": {"cell_ang": [[1.995, -1.41, 1.41], [1.995, 1.41, 1.41], [0.0, 0.0, 2.821]], "atoms_ang": ["Li 0.000 0.000 0.000", "F 1.995 0.000 2.821"]}}, "path_r2SCAN": {"columns": ["strain_percent", "stress_GPa", "energy_meV_per_atom", "volume_change_percent", "strain_along_x_percent", "strain_along_y_percent", "the_Li–F_bond_that_stretches_most_ang", "gap_eV"], "rows": ["0.0 | 0.0 | 0.0 | 0.0 | 0.0 | 0.0 | 1.995 | 10.31", "1.0 | 1.47 | 0.3 | 0.6 | -0.3 | -0.1 | 2.004 | 10.22", "2.5 | 3.46 | 2.0 | 1.5 | -0.8 | -0.2 | 2.018 | 10.08", "5.0 | 6.22 | 7.7 | 3.0 | -1.6 | -0.3 | 2.043 | 9.85", "7.5 | 8.53 | 16.5 | 4.6 | -2.4 | -0.3 | 2.068 | 9.62", "10.0 | 10.3 | 27.7 | 6.3 | -3.1 | -0.2 | 2.095 | 9.4", "12.5 | 11.8 | 40.7 | 8.2 | -3.8 | 0.0 | 2.123 | 9.18", "15.0 | 12.8 | 55.2 | 10.0 | -4.5 | 0.2 | 2.151 | 8.98", "17.5 | 13.7 | 70.9 | 12.0 | -5.1 | 0.5 | 2.18 | 8.78", "20.0 | 14.2 | 87.3 | 14.1 | -5.8 | 0.9 | 2.211 | 8.59", "22.5 | 14.6 | 104.3 | 16.1 | -6.3 | 1.2 | 2.241 | 8.41", "25.0 | 14.8 | 121.5 | 18.2 | -6.9 | 1.6 | 2.272 | 8.24", "27.5 | 14.8 | 139.0 | 20.7 | -7.4 | 2.3 | 2.305 | 8.07", "30.0 | 14.8 | 156.3 | 22.7 | -7.9 | 2.5 | 2.335 | 7.92", "32.5 | 14.6 | 173.5 | 25.0 | -8.3 | 2.9 | 2.366 | 7.78", "35.0 | 14.4 | 190.4 | 27.4 | -8.7 | 3.4 | 2.399 | 7.64"]}, "tests_of_stability_r2SCAN": {"columns": ["strain_percent", "lowest_phonon", "stiffness_of_the_softest_long_wave_GPa"], "rows": ["10.0 | 4.44 THz at q = (0.5, -0.5, 0) | 16.5", "12.5 | 0.58 THz at Γ | 10.0", "15.0 | 3.92i THz at Γ | –", "22.5 | 6.49i THz at Γ | –"]}, "path_PBEsol_strain_percent_and_stress_GPa": "0.0 -0.01; 1.0 1.27; 2.5 3.01; 5.0 5.51; 7.5 7.53; 10.0 9.18; 12.5 10.4; 15.0 11.4; 17.5 12.1; 20.0 12.6; 22.5 12.9; 25.0 13.0; 27.5 13.0; 30.0 12.9; 32.5 12.7", "path_RPBE_strain_percent_and_stress_GPa": "0.0 -0.02; 1.0 0.97; 2.5 2.28; 5.0 4.1; 7.5 5.51; 10.0 6.59; 12.5 7.34; 15.0 7.92; 17.5 8.26; 20.0 8.44; 22.5 8.46; 25.0 8.37; 27.5 8.17", "at_the_highest_stress_r2SCAN": {"space_group": "Immm (71)", "stresses_xx_yy_zz_yz_xz_xy_GPa_tension_positive": [0.02, 0.0, 14.8, 0.0, 0.0, 0.0], "bonds_in_the_cell_with_their_lengths_unstrained_and_here_ang": ["4 Li–F: 1.99 to 2.27", "2 Li–F: 1.99 to 1.86"], "structure": {"cell_ang": [[1.858, -1.433, 1.763], [1.858, 1.433, 1.763], [0.0, 0.0, 3.526]], "atoms_ang": ["Li 0.000 0.000 0.000", "F 1.858 0.000 3.526"]}}, "gaps_there_on_HSE06's_mesh_eV": {"HSE06": 9.54, "r2SCAN": 8.24}, "run_times": ["r²SCAN relaxation of the crystal, in VASP (2 atoms): 60 s on 16 vCPUs (AMD EPYC).", "r²SCAN relaxations along the path, in VASP (2 atoms): 400 s on 16 vCPUs (AMD EPYC).", "HSE06 single point at the peak, in VASP (2 atoms): 192 s on 32 vCPUs (Intel Xeon).", "r²SCAN single point at the peak, in VASP (2 atoms): 18 s on 16 vCPUs (Intel Xeon).", "r²SCAN phonons and stiffness of the unstrained crystal, in VASP (32 atoms): 266 s on 32 vCPUs (Intel Xeon).", "r²SCAN phonons and stiffness of the strained crystal, in VASP, 4 runs (32 atoms): 259 to 392 s each on 32 vCPUs (AMD EPYC, Intel Xeon).", "PBEsol relaxation of the crystal, in VASP (2 atoms): 10 s on 16 vCPUs (AMD EPYC).", "PBEsol relaxations along the path, in VASP (2 atoms): 111 s on 16 vCPUs (AMD EPYC).", "RPBE relaxation of the crystal, in VASP (2 atoms): 12 s on 16 vCPUs (AMD EPYC).", "RPBE relaxations along the path, in VASP (2 atoms): 91 s on 16 vCPUs (AMD EPYC)."]}